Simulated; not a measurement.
{"formula": "Ac4O4(PO4)Cl", "space_group": "Pmn2_1", "property": "orbital make-up of the electronic states", "method": {"name": "r²SCAN, with Löwdin's projections of the states", "program": "our DFT code", "known_error": "In our tests on 61 crystals, our DFT code and VASP agreed within 0.05 eV on a centre and 1 point on a share nine times in ten, but another choice of orbitals often changes a share by 10 to 60% of itself, and typically moves a centre by 0.1 eV, or by 0.3 for an early metal's d and 0.7 for a metal's p."}, "notes": ["Our DFT code projects the states on free atoms' orbitals, made orthogonal by Löwdin's method, and our own script averages over energy, so counts and shares are approximate.", "A shell's centre is the mean energy of the middle 80% of its filled states, over all its element's atoms, and its marks are the means around their 10% and 90% points. Its count includes its share of the bonds, so a formally empty shell has one too.", "What a shell has below the lowest energy that is counted, as in the 2s bands of N, O and F, is left out, so its count can be short.", "Energies are from the valence-band top, and states are counted down to −12 eV. A shell may have gaps between its marks, so its centre is a mean and needn't be a level. Weight in a distant band can pull a mark far out, and the centre too.", "The shares of the highest filled and the lowest empty state are means over any states that are degenerate with them. Those within 0.3 eV can differ, since a flatter band nearby can outweigh that state.", "The d shell of Ac is wide enough to take in part of the neighbours' states, so its weight in the filled states can be too high.", "The f shell of Ac is empty in the free atom, so its count is mixed in from other states, and its weight in the filled states depends much on the projection.", "r²SCAN puts the empty f levels of Ac too low, so their share of the lowest empty states can be too high.", "The values leave out spin–orbit coupling.", "The remaining notes are on the crystal's structure and ground state.", "The gap in r²SCAN is typically 20 to 30% too narrow, by our tests."], "caution": "Some of these results are doubtful; see the notes after them.", "values": {"filled_shells": {"Ac 6d": {"electrons_per_atom": 1.1, "centre_eV": -1.79, "lower_mark_eV": -4.4, "upper_mark_eV": -0.7}, "Ac 5f": {"electrons_per_atom": 0.4, "centre_eV": -1.3, "lower_mark_eV": -4.6, "upper_mark_eV": -0.3}, "P 3p": {"electrons_per_atom": 1.1, "centre_eV": -5.12, "lower_mark_eV": -5.2, "upper_mark_eV": -4.1}, "O 2p": {"electrons_per_atom": 4.8, "centre_eV": -1.76, "lower_mark_eV": -4.9, "upper_mark_eV": -0.3}, "Cl 3p": {"electrons_per_atom": 5.4, "centre_eV": -1.96, "lower_mark_eV": -2.8, "upper_mark_eV": -1.0}}, "shares_within_0.3_eV_of_the_valence_band_top_percent": {"O 2p": 86, "Ac 5f": 5, "Ac 6d": 3, "Cl 3p": 1, "the rest": 5}, "shares_within_0.3_eV_of_the_conduction_band_bottom_percent": {"Ac 6d": 18, "Ac 5f": 9, "O 2p": 5, "Cl 3p": 1, "the rest": 68}, "shares_of_the_highest_filled_state_percent": {"O 2p": 89, "Ac 5f": 5, "Ac 6d": 3, "the rest": 3}, "shares_of_the_lowest_empty_state_percent": {"Ac 6d": 14, "Ac 5f": 8, "O 2p": 3, "the rest": 75}}, "structure": {"cell": {"a": 13.861, "b": 6.125, "c": 5.909}, "sites": [["Ac", "4b", 0.1569, 0.0107, 0], ["Ac", "4b", 0.161, 0.4959, 0.4901], ["P", "2a", 0, 0.5459, 0.9846], ["O", "2a", 0, 0.5965, 0.7282], ["O", "2a", 0, 0.7661, 0.1166], ["O", "4b", 0.0908, 0.4168, 0.0515], ["O", "4b", 0.2394, 0.7602, 0.7467], ["O", "4b", 0.2474, 0.7537, 0.2419], ["Cl", "2a", 0, 0.1043, 0.5501]], "relaxed_in": "r²SCAN", "starting_structure": "a guess, made by putting other elements into another crystal's structure, and relaxing or resizing it with learned potentials"}, "ground_state": {"method": "r²SCAN", "program": "our DFT code", "energy_above_hull_meV_per_atom": 2, "magnetic_order": "none"}, "notes_on_the_results": {"notes": ["The rest of the states lies in shells that aren't named, such as most elements' outer s, or in no orbital, as between the atoms. At the conduction-band bottom it is so large that the named shells are a poor description. Most metals' empty p shells aren't projected on, so their neighbours' counts and shares take in part of that weight.", "The remaining notes are on the crystal's structure and ground state.", "The crystal's relaxation moved far from the starting structure."]}, "run_times": {"this_property": ["Our DFT code, r²SCAN single point with density of states (28 atoms, 60 k-points, 360-point k-mesh for the density of states): 5.0 min on 16 vCPUs (Intel Xeon)."]}}